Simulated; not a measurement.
{"formula": "Sc3CoIr2Sn3", "space_group": "P-62m", "property": "plasma frequency and Fermi velocity", "method": {"name": "r²SCAN", "program": "The DFT code and BoltzTraP2 26.3.1", "known_error": "In our tests on 28 metals, its plasma frequencies missed the measured ones by 13% in the median and were mostly too high, most of all in the magnets Fe and FeSn, at 1.7 and 2.6 times the measured."}, "notes": ["BoltzTraP2 interpolated the bands from 756 irreducible k-points. The sums over the Fermi surface are at 300 K, without spin–orbit coupling, averaged over magnetic domains. The plasma frequency is Drude's, unscreened. All electrons are taken to have one mean free path λ, which isn't calculated. Correlations that make electrons heavier are left out.", "These are the figures of the magnetic order that is given, and can change much with that order.", "The remaining notes are on the crystal's structure and ground state.", "r²SCAN can give a metal moments that are too large, or that the real one lacks, and can choose the wrong order."], "caution": "The crystal's structure or ground state is in some doubt; see the notes after the results.", "values": {"plasma_frequency_eV": 2.78, "rms_fermi_velocity_1e5_m_per_s": 4.04, "resistivity_times_mean_free_path_1e-16_ohm_m2": 28.2, "lowest_plasma_frequency_eV": 2.13, "highest_plasma_frequency_eV": 3.76, "resistivity_times_mean_free_path_along_best_axis_1e-16_ohm_m2": 18.7, "resistivity_times_mean_free_path_along_worst_axis_1e-16_ohm_m2": 38.0}, "structure": {"cell": {"a": 7.546, "c": 3.295}, "sites": [["Sc", "3f", 0.3948, 0, 0], ["Co", "1a", 0, 0, 0], ["Ir", "2d", "1/3", "2/3", 0.5], ["Sn", "3g", 0.7307, 0, 0.5]], "relaxed_in": "r²SCAN", "starting_structure": "a guess, made by putting other elements into another crystal's structure, and relaxing or resizing it with learned potentials"}, "ground_state": {"method": "r²SCAN", "program": "dft", "energy_above_hull_meV_per_atom": 0, "magnetic_order": "antiferromagnetic", "kind_of_order_is_decided_in_this_method": false}, "notes_on_the_results": {"notes": ["The plasma frequency is 2.13 eV in the ab plane and 3.76 along c, with a root mean square of 2.78. On their own k-mesh, these sums have 0.33 states per eV and atom at the Fermi level.", "The resistivity times λ is 38.0 × 10⁻¹⁶ Ω m² in the ab plane and 18.7 along c, with a harmonic mean of 28.2.", "The remaining notes are on the crystal's structure and ground state.", "The magnetic order is undecided, since the lowest states are too close to rank with confidence."]}, "run_times": {"this_property": ["r²SCAN single point with band energies, 8 runs (18 atoms, 360 k-points, spin-polarised): from 90 s (bands at 52 k-points) to 3.8 min (bands at 378 k-points) on 16 vCPUs (AMD EPYC), summing to 23 min.", "BoltzTraP2, band interpolation and Boltzmann transport, 4 runs (18 atoms, 20 bands): from 4 s (52 irreducible k-points) to 10 s (756 irreducible k-points) on 4 vCPUs, summing to 25 s.", "Together these used 6.1 vCPU-hours."]}}